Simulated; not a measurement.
{"formula": "Ra(PF6)2", "space_group": "P1", "property": "effective masses", "method": {"name": "r²SCAN+rVV10 without spin–orbit coupling or phonons, as the bare bands' conductivity masses, averaged over each edge's carriers at 300 K", "program": "The DFT code and BoltzTraP2 26.3.1"}, "notes": ["A carrier's mass is the harmonic mean over directions.", "The distance to the next band is the least at one k-point, among the states within 0.1 eV of the edge.", "Values are capped at 50 mₑ. A heavier mass is only rough, and the interpolation's noise can make it far too light.", "Coordinates of k are in the reciprocal axes of the conventional cell.", "The remaining notes are on the crystal's structure and ground state.", "Nearly all the compounds of Ra from which the hull is built are copies of like elements' compounds, so a missing competing phase is likelier than usual.", "The gap of a halide in r²SCAN+rVV10 is typically 25 to 35% too narrow, by our tests."], "caution": "Some of these results are doubtful; see the notes after them.", "values": {"electron_mass_mₑ": 0.64, "electron_masses_by_direction_mₑ": {"at 8° from [110]": 0.56, "at 10° from [1−10]": 0.58, "normal to the ab plane": 0.86}, "electron_mass_within_layers_mₑ": 0.57, "electron_density_of_states_mass_mₑ": 0.64, "effective_density_of_conduction_states_at_300_K_per_cm3": 1.3e+19, "conduction_bottom_at": "Γ", "distance_to_the_next_conduction_band_eV": 1.54, "hole_mass_mₑ": 19, "hole_masses_by_direction_mₑ": {"along b": 6.6, "at 10° from the normal to the ab plane": "over 50", "normal to the bc plane": "over 50"}, "hole_mass_within_layers_mₑ": 13, "hole_density_of_states_mass_mₑ": 21, "effective_density_of_valence_states_at_300_K_per_cm3": 2.4e+21, "valence_top_at": "zone-boundary point k = (0.5, 0, 0)", "distance_to_the_next_valence_band_eV": 0.01}, "structure": {"cell": {"a": 5.122, "b": 5.277, "c": 9.132, "alpha": 77.72, "beta": 76.1, "gamma": 60.26}, "sites": [["Ra", "1a", 0, 0, 0], ["P", "1a", 0.3569, 0.41, 0.7371], ["P", "1a", 0.3029, 0.2836, 0.2719], ["F", "1a", -0.0185, 0.4681, 0.2056], ["F", "1a", 0.0886, 0.4941, 0.8968], ["F", "1a", 0.1595, 0.7288, 0.6625], ["F", "1a", 0.1773, 0.2747, 0.6881], ["F", "1a", 0.2125, 0.534, 0.3697], ["F", "1a", 0.179, 0.1044, 0.3988], ["F", "1a", 0.4068, 1.0379, 0.1503], ["F", "1a", 0.4418, 0.4625, 0.123], ["F", "1a", 0.5269, 0.5323, 0.8134], ["F", "1a", 0.542, 0.087, 0.8372], ["F", "1a", 0.6165, 0.3194, 0.5986], ["F", "1a", 0.6427, 0.0999, 0.3106]], "relaxed_in": "r²SCAN+rVV10", "starting_structure": "a guess, made by putting other elements into another crystal's structure, with its cell estimated from like compounds, by learned potentials and a fit to DFT's volumes"}, "ground_state": {"method": "r²SCAN+rVV10", "program": "dft", "energy_above_hull_meV_per_atom": 0, "magnetic_order": "none"}, "notes_on_the_results": {"notes": ["The valence band comes within 0.02 eV of its top at Γ too.", "Holes, whose edge lies at the zone-boundary point k = (0.5, 0, 0): 6.61 mₑ along b, 290 at 10° from the normal to the ab plane and 520 normal to the bc plane, with a harmonic mean of 19.1. Within the layers the mass runs from 6.61 mₑ along b to 500 at 9° from the normal to the bc plane, with a harmonic mean of 13.0, or 11.7 with the heavier counted as 50. Their band comes within 0.02 eV of that edge at Γ, where the gap counts as direct. Their density-of-states mass, with all bands and valleys, is 20.9 mₑ. At the edge's own wavevector, the next band lies 0.11 eV lower. Among the states within 0.1 eV of the edge, that vertical distance falls to about 0.01 eV."], "on_the_method": {"known_error": "We have no test on bands as narrow as its holes', whose masses depend strongly on the functional, and whose real carriers often hop as small polarons, while in our tests the electrons' masses of 12 semiconductors were 8% off HSE06's."}}, "run_times": {"this_property": ["r²SCAN+rVV10 single point with band energies, 5 runs (15 atoms, 60 k-points): from 31 s (bands at 320 k-points) to 70 s (bands at 261 k-points) on 16 vCPUs, summing to 4.1 min.", "BoltzTraP2, band interpolation and Boltzmann transport (15 atoms, 7 bands, 640 irreducible k-points): 14 s on 4 vCPUs (AMD EPYC).", "Together these used 67 vCPU-minutes."]}}